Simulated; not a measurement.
{"material": "P2₁/c Pt₅Se₄(001) on I-42d MgGeAs₂(110)", "family": "metals on semiconductors and insulators", "design": {"substrate": "MgGeAs2", "film": "Pt5Se4", "fit": 1}, "method": "One abrupt interface between two stoichiometric slabs in vacuum, at 0 K, with the film strained to the substrate. Indices are on the axes of each space group's standard setting. Each crystal was relaxed beforehand in r²SCAN+rVV10 in VASP. The learned potential PET-MAD ranked its faces and endings, and with D3 chose the arrangement, and but for magnetic metals and some other magnets set the film's thinning and inner displacements and each slab's far face, which DFT holds as they are. r²SCAN+rVV10 in our DFT code (PAW, 480 eV, dipole correction) relaxed up to 6 Å on each side of the interface, and the same atoms of each slab alone, for up to three pairs of endings. The values are those of the pair with the highest work of separation less the cost of its two cuts, which is the potential's less what the bare slabs gain in DFT. Band edges are those of the unstrained bulk crystals in HSE06, plus any spin–orbit shift from r²SCAN in VASP, lined up by the atoms' potentials in each slab's middle, and followed to the interface along any field there.", "check_against_measurements": {"summary": "The barriers were compared with published measurements on 249 pairs, whatever face was measured and with a pair's two barriers related by its measured gap, and were 0.45 eV off for electrons and 0.53 for holes (root mean square), with the largest misses on wide gaps. Their differences between two substrates under one metal beat predicting none, though for electrons only narrowly without the gaps of over 5 eV, but those between two metals on one substrate didn't: they were 0.44 eV off against 0.38, though 70% of those measured at 0.2 eV or more had the right sign. The works were compared with those of 62 pairs, mostly from liquid drops on ceramics or glass and then raised by 28% (the median by which the solid metals' calculated surface energies exceed their liquids' measured surface tensions), and were 0.76 J/m² too high on average, most of all on nitrides, SiC and diamond, and their differences were worse than predicting none (1.04 against 0.54 J/m²). The dipole is unchecked. Where two metals' barriers were calculated to differ by 0.65 eV or more, the measured difference was typically a third of that, so a ranking of metals is the calculation's, and may not hold in real contacts. The 25 electron barriers that were calculated at 0.6 eV or less, with 1.5 eV or more for holes, were 0.5 eV too low on average. About a fifth of the library was added after this comparison: most of its magnets, ordered alloys and semimetals, every crystal of over 24 atoms, and those with Pr, Nd or a noble gas. Eleven electron barriers with those metals, seven of them Cr's, were then 0.77 eV off, or 0.43 without Cr on BN, which was 2.2 eV too low. Three more were stopped unfinished.", "properties": {"electron barrier": {"bar": "missed, with an error in a change of substrate of 0.63 eV, against a bar of 0.40 and 1.31 for predicting no change", "least_change_taken_as_resolved": "0.65 eV"}, "hole barrier": {"bar": "missed, with an error in a change of substrate of 0.80 eV, against a bar of 0.40 and 1.71 for predicting no change", "least_change_taken_as_resolved": "0.8 eV"}}, "failed": {"a barrier's change between two metals on one substrate": "an error of 0.44 eV, against a bar of 0.40 and 0.38 for predicting no change", "work of separation": "an error in a change of 1.04 J/m², against a bar of 0.45 and 0.54 for predicting no change"}}, "known_limit": "Against measurements of liquid metals on crystals with a gap, this method's works of separation did worse than predicting no change. They are those of ideal, clean faces, and can be many times the measured ones, above all on diamond, SiC and nitrides. Our DFT code often warns that a k-mesh, which is shifted off Γ, lacks the crystal's symmetry. For 107 bulk crystals with that warning, the HSE06 gaps were within 0.1 eV of VASP's. Its effect on the slabs is untested.", "warnings": ["Nothing tests how far the two crystals would react in time, or whether this interface could be grown. Other faces, endings or oxygen contents can give very different values."], "caution": "Some of these results are doubtful; see the notes after them.", "substrate": {"formula": "MgGeAs2", "space_group": "I-42d", "lattice_lengths_A": [5.944, 5.944, 11.071], "face": "(110)", "cells_in_the_ending": 1, "outer_planes_before_relaxing": "MgGeAs₂, MgGeAs₂ at 2.2 Å", "on_the_relaxed_bare_face": "each element's outermost atom lies at a depth of 0.0 Å for As, 0.8 Å for Mg and 0.9 Å for Ge", "hse06_gap_eV": 1.51, "r2scan_rvv10_gap_without_spin_orbit_coupling_eV": 1.25, "spin_orbit_coupling_included": true, "bare_ionisation_energy_eV": 5.35, "bare_electron_affinity_eV": 3.84}, "film": {"formula": "Pt5Se4", "space_group": "P2_1/c", "lattice_lengths_A": [6.603, 4.636, 11.174], "face": "(001)", "cells_in_the_ending": 1, "outer_planes_before_relaxing": "Pt, Se₂ at 0.3 Å, Pt₃ at 1.9 Å", "on_the_relaxed_bare_face": "each element's outermost atom lies at a depth of 0.0 Å for Se and 0.0 Å for Pt", "note": "The lattice lengths are the unstrained crystal's, and the bare levels the strained film's.", "bare_work_function_eV": 5.44}, "fit": "3 cells of Pt₅Se₄(001) on 2 of MgGeAs₂(110), with [1-10] along [1-10], in 93.1 Å² and 169 atoms; the film is strained by +4.2% and −2.8% in the plane and −0.4% along its normal", "values": {"electron_barrier_eV": 0.91, "hole_barrier_eV": 0.6, "work_of_separation_J_per_m2": 1.09, "shortest_distance_across_A": 2.41, "interface_dipole_eV": 0.69}, "standard_errors": {}, "definitions": {"electron_barrier_eV": "The substrate's conduction edge less the Fermi level.", "hole_barrier_eV": "The Fermi level less the substrate's valence edge.", "work_of_separation_J_per_m2": "The energy to part the interface into two relaxed slabs, with the film still strained.", "shortest_distance_across_A": "The shortest distance between an atom of the substrate and one of the film.", "interface_dipole_eV": "How far joining raises the film's levels against the substrate's, from where a common vacuum level puts them."}, "search": ["the learned potential PET-MAD, with D3's dispersion, relaxed 32 placings, and has a work of separation of 1.17 J/m² for this one", "MgGeAs₂ ends, before relaxing and in one cell of its face, in MgGeAs₂, MgGeAs₂ at 2.2 Å", "Pt₅Se₄ ends, before relaxing and in one cell of its face, in Pt, Se₂ at 0.3 Å, Pt₃ at 1.9 Å"], "other_endings": [], "bonding": "shortest distance across 2.41 Å (Pt–As, the film's atom first); contacts within 1.17 times their covalent radii and 0.7 Å of both atoms' shortest: Pt–As 2.1 per nm² at 2.41–2.74 Å, Pt–Ge 2.1 per nm² at 2.42–2.53 Å, Se–Mg 4.3 per nm² at 2.61–2.94 Å", "structure": {"cell_A": [[5.084, 6.695, 0.0], [-8.817, 6.695, 0.0], [0.0, 0.0, 51.2]], "symbols": "As Mg Ge As As Mg Ge As As Mg Ge As As Mg Ge As As Mg Ge As As Mg Ge As As Mg Ge As As Mg Ge As As Mg Ge As As Mg Ge As As Mg Ge As As Mg Ge As As Mg Ge As As Mg Ge As As Mg Ge As As Mg Ge As As Mg Ge As As Mg Ge As As Mg Ge As As Mg Ge As As Mg Ge As As Mg Ge As Pt Se Se Pt Pt Pt Se Se Pt Pt Se Se Pt Pt Pt Se Se Pt Pt Se Se Pt Pt Pt Se Se Pt Pt Se Se Pt Pt Pt Se Se Pt Pt Se Se Pt Pt Pt Se Se Pt Pt Se Se Pt Pt Pt Se Se Pt Pt Se Se Pt Pt Pt Se Se Pt Pt Se Se Pt Pt Pt Se Se Pt Pt Se Se Pt Pt Pt Se Se Pt", "substrate_atoms": 88, "positions_from_the_learned_potential_A": [[-6.35, 7.33, 6.66], [-6.0, 9.78, 7.43], [-1.38, 6.54, 7.53], [-3.6, 10.88, 7.03], [-2.93, 7.57, 9.04], [1.56, 6.7, 9.06], [-0.91, 3.31, 9.15], [1.39, 4.11, 9.32], [-3.94, 10.78, 11.17], [-1.88, 6.69, 11.29], [-6.25, 10.05, 11.3], [-6.37, 7.61, 11.36], [1.5, 4.27, 13.28], [-0.93, 3.35, 13.39], [1.61, 6.7, 13.39], [-3.03, 7.45, 13.49], [-6.51, 7.45, 15.38], [-6.28, 10.04, 15.49], [-1.87, 6.7, 15.49], [-3.84, 10.96, 15.59], [-2.91, 7.61, 17.49], [1.61, 6.7, 17.59], [-0.93, 3.35, 17.59], [1.38, 4.1, 17.69], [-3.96, 10.8, 19.59], [-1.87, 6.7, 19.69], [-6.28, 10.04, 19.69], [-6.38, 7.61, 19.79], [1.5, 4.27, 21.69], [-0.93, 3.35, 21.79], [1.61, 6.7, 21.79], [-3.03, 7.45, 21.9], [-6.4, 7.39, 23.81], [-6.12, 9.98, 23.8], [-1.96, 6.73, 23.99], [-3.69, 10.91, 24.1], [-3.03, 7.57, 26.12], [1.8, 6.57, 25.65], [-0.87, 3.46, 25.72], [1.4, 4.04, 25.88], [-4.79, 10.63, 27.92], [3.41, 6.51, 28.52], [1.63, 2.87, 28.02], [-7.94, 7.24, 27.49], [0.6, 7.33, 6.66], [0.95, 9.78, 7.43], [-8.33, 6.54, 7.53], [-1.73, 4.19, 7.03], [-1.06, 0.88, 9.04], [-5.39, 6.7, 9.06], [-2.78, 10.01, 9.15], [-0.48, 10.81, 9.32], [-2.07, 4.09, 11.17], [5.07, 6.69, 11.29], [-4.39, 3.35, 11.3], [0.58, 7.61, 11.36], [-5.45, 4.27, 13.28], [-2.8, 10.04, 13.39], [-5.34, 6.7, 13.39], [3.92, 7.45, 13.49], [0.44, 7.45, 15.38], [0.68, 10.04, 15.49], [-3.73, 13.39, 15.49], [-1.97, 4.27, 15.59], [-1.04, 0.92, 17.49], [-5.34, 6.7, 17.59], [-2.8, 10.04, 17.59], [-0.49, 10.8, 17.69], [-2.1, 4.1, 19.59], [-3.73, 13.39, 19.69], [0.68, 10.04, 19.69], [0.57, 7.61, 19.79], [-5.45, 4.27, 21.69], [-2.8, 10.04, 21.79], [-5.34, 6.7, 21.79], [3.92, 7.45, 21.9], [0.38, 7.51, 23.75], [0.42, 10.13, 24.06], [-8.68, 6.62, 23.79], [-2.19, 4.3, 23.9], [-0.83, 0.98, 25.76], [-5.6, 6.71, 26.22], [-2.88, 10.02, 26.28], [-0.49, 10.81, 26.44], [-1.65, 4.1, 27.91], [-1.57, 6.78, 28.23], [-3.93, 3.06, 27.98], [0.97, 7.41, 27.82], [1.54, 3.54, 44.54], [3.05, 5.47, 44.54], [-4.14, 8.28, 44.47], [-4.16, 11.35, 42.82], [-5.75, 9.1, 42.81], [-7.46, 6.92, 42.89], [1.37, 3.31, 41.24], [-5.82, 6.06, 41.25], [-4.29, 8.01, 40.95], [2.44, 4.66, 39.29], [-8.08, 6.69, 38.95], [-5.14, 9.32, 38.86], [4.03, 5.77, 37.44], [0.79, 3.56, 37.4], [-6.63, 8.04, 37.36], [2.54, 4.49, 35.95], [-3.78, 7.12, 35.86], [-5.03, 9.15, 35.52], [1.68, 5.82, 33.85], [-6.08, 7.83, 33.55], [-3.97, 10.56, 33.6], [-4.4, 6.95, 31.99], [3.17, 4.73, 32.0], [1.57, 2.56, 31.88], [1.56, 5.58, 30.36], [-5.56, 8.39, 30.28], [-4.06, 10.36, 30.19], [-2.64, 10.24, 44.54], [-6.22, 5.47, 44.54], [0.5, 8.28, 44.47], [-4.61, 4.65, 42.82], [-1.11, 9.1, 42.81], [-2.83, 6.92, 42.89], [-2.81, 10.0, 41.24], [-1.19, 6.06, 41.25], [0.34, 8.01, 40.95], [-1.75, 11.35, 39.29], [-3.45, 6.69, 38.95], [-0.51, 9.32, 38.86], [-5.23, 5.77, 37.44], [-3.39, 10.25, 37.4], [-2.0, 8.04, 37.36], [-1.64, 11.18, 35.95], [0.85, 7.12, 35.86], [-0.4, 9.15, 35.52], [-7.58, 5.86, 33.91], [-1.4, 7.75, 33.59], [-4.39, 3.81, 33.55], [0.23, 6.92, 31.94], [-6.09, 4.74, 32.07], [-2.61, 9.24, 32.06], [-2.54, 12.29, 30.4], [-1.05, 8.45, 30.33], [-4.59, 3.68, 30.2], [-3.09, 3.54, 44.54], [-1.59, 5.47, 44.54], [0.05, 1.58, 44.47], [0.02, 4.65, 42.82], [-1.56, 2.4, 42.81], [1.81, 6.92, 42.89], [-3.26, 3.31, 41.24], [3.45, 6.06, 41.25], [-0.11, 1.31, 40.95], [-2.2, 4.66, 39.29], [1.19, 6.69, 38.95], [-0.96, 2.63, 38.86], [-0.6, 5.77, 37.44], [-3.84, 3.56, 37.4], [2.64, 8.04, 37.36], [-2.09, 4.49, 35.95], [-8.41, 7.12, 35.86], [-0.85, 2.46, 35.52], [-2.92, 5.8, 33.87], [3.21, 7.78, 33.56], [0.2, 3.83, 33.49], [-0.18, 0.24, 31.96], [-1.45, 4.73, 31.92], [-3.05, 2.5, 31.95], [-3.11, 5.66, 30.36], [-1.36, 1.67, 30.31], [0.09, 3.63, 29.9]], "relaxed_positions_A": [[-6.35, 7.33, 6.66], [-6.0, 9.78, 7.43], [-1.38, 6.54, 7.53], [-3.6, 10.88, 7.03], [-2.93, 7.57, 9.04], [1.56, 6.7, 9.06], [-0.91, 3.31, 9.15], [1.39, 4.11, 9.32], [-3.94, 10.78, 11.17], [-1.88, 6.69, 11.29], [-6.25, 10.05, 11.3], [-6.37, 7.61, 11.36], [1.5, 4.27, 13.28], [-0.93, 3.35, 13.39], [1.61, 6.7, 13.39], [-3.03, 7.45, 13.49], [-6.51, 7.45, 15.38], [-6.28, 10.04, 15.49], [-1.87, 6.7, 15.49], [-3.84, 10.96, 15.59], [-2.91, 7.61, 17.49], [1.61, 6.7, 17.59], [-0.93, 3.35, 17.59], [1.38, 4.1, 17.69], [-3.96, 10.8, 19.59], [-1.87, 6.7, 19.69], [-6.28, 10.04, 19.69], [-6.38, 7.61, 19.79], [1.5, 4.27, 21.69], [-0.93, 3.35, 21.79], [1.61, 6.7, 21.79], [-3.03, 7.45, 21.9], [-6.41, 7.41, 23.8], [-6.12, 9.99, 23.79], [-1.98, 6.72, 23.99], [-3.69, 10.91, 24.1], [-3.04, 7.58, 26.12], [1.76, 6.6, 25.66], [-0.89, 3.46, 25.7], [1.38, 4.06, 25.87], [-4.78, 10.65, 27.93], [3.41, 6.52, 28.54], [1.62, 2.91, 28.0], [-7.98, 7.26, 27.49], [0.6, 7.33, 6.66], [0.95, 9.78, 7.43], [-8.33, 6.54, 7.53], [-1.73, 4.19, 7.03], [-1.06, 0.88, 9.04], [-5.39, 6.7, 9.06], [-2.78, 10.01, 9.15], [-0.48, 10.81, 9.32], [-2.07, 4.09, 11.17], [5.07, 6.69, 11.29], [-4.39, 3.35, 11.3], [0.58, 7.61, 11.36], [-5.45, 4.27, 13.28], [-2.8, 10.04, 13.39], [-5.34, 6.7, 13.39], [3.92, 7.45, 13.49], [0.44, 7.45, 15.38], [0.68, 10.04, 15.49], [-3.73, 13.39, 15.49], [-1.97, 4.27, 15.59], [-1.04, 0.92, 17.49], [-5.34, 6.7, 17.59], [-2.8, 10.04, 17.59], [-0.49, 10.8, 17.69], [-2.1, 4.1, 19.59], [-3.73, 13.39, 19.69], [0.68, 10.04, 19.69], [0.57, 7.61, 19.79], [-5.45, 4.27, 21.69], [-2.8, 10.04, 21.79], [-5.34, 6.7, 21.79], [3.92, 7.45, 21.9], [0.36, 7.52, 23.74], [0.41, 10.13, 24.06], [-8.69, 6.63, 23.79], [-2.21, 4.3, 23.88], [-0.85, 0.98, 25.74], [-5.63, 6.74, 26.22], [-2.89, 10.03, 26.29], [-0.51, 10.84, 26.45], [-1.64, 4.11, 27.9], [-1.54, 6.77, 28.2], [-3.93, 3.08, 27.97], [1.0, 7.42, 27.89], [1.59, 3.53, 44.59], [3.09, 5.46, 44.59], [-4.09, 8.27, 44.53], [-4.12, 11.33, 42.87], [-5.7, 9.09, 42.86], [-7.42, 6.91, 42.94], [1.42, 3.29, 41.29], [-5.78, 6.05, 41.31], [-4.24, 7.99, 41.0], [2.48, 4.64, 39.34], [-8.04, 6.68, 39.0], [-5.09, 9.31, 38.91], [4.08, 5.76, 37.5], [0.84, 3.54, 37.46], [-6.58, 8.02, 37.42], [2.59, 4.48, 36.0], [-3.74, 7.11, 35.91], [-4.99, 9.14, 35.58], [1.72, 5.81, 33.91], [-6.07, 7.84, 33.58], [-3.94, 10.54, 33.65], [-4.39, 6.92, 32.02], [3.2, 4.68, 32.07], [1.58, 2.55, 31.88], [1.63, 5.54, 30.43], [-5.53, 8.36, 30.3], [-4.02, 10.32, 30.2], [-2.6, 10.22, 44.59], [-6.18, 5.46, 44.59], [0.54, 8.27, 44.53], [-4.57, 4.64, 42.87], [-1.07, 9.09, 42.86], [-2.78, 6.91, 42.94], [-2.77, 9.99, 41.29], [-1.14, 6.05, 41.31], [0.39, 7.99, 41.0], [-1.7, 11.34, 39.34], [-3.4, 6.68, 39.0], [-0.46, 9.31, 38.91], [-5.19, 5.76, 37.5], [-3.35, 10.24, 37.46], [-1.95, 8.02, 37.42], [-1.59, 11.17, 36.0], [0.9, 7.11, 35.91], [-0.35, 9.14, 35.58], [-7.54, 5.85, 33.94], [-1.38, 7.74, 33.63], [-4.38, 3.79, 33.59], [0.26, 6.9, 31.98], [-6.08, 4.73, 32.08], [-2.61, 9.25, 32.09], [-2.52, 12.28, 30.43], [-1.05, 8.42, 30.37], [-4.56, 3.64, 30.24], [-3.05, 3.53, 44.59], [-1.54, 5.46, 44.59], [0.09, 1.57, 44.53], [0.06, 4.64, 42.87], [-1.52, 2.39, 42.86], [1.85, 6.91, 42.94], [-3.22, 3.29, 41.29], [3.49, 6.05, 41.31], [-0.06, 1.3, 41.0], [-2.15, 4.64, 39.34], [1.23, 6.68, 39.0], [-0.91, 2.62, 38.91], [-0.55, 5.76, 37.5], [-3.8, 3.54, 37.46], [2.68, 8.02, 37.42], [-2.04, 4.48, 36.0], [-8.37, 7.11, 35.91], [-0.8, 2.45, 35.58], [-2.9, 5.78, 33.9], [3.24, 7.78, 33.6], [0.23, 3.82, 33.52], [-0.16, 0.22, 32.01], [-1.41, 4.7, 31.95], [-3.02, 2.48, 31.98], [-3.09, 5.62, 30.42], [-1.35, 1.67, 30.35], [0.14, 3.62, 29.93]], "largest_force_eV_per_A": 0.026}, "notes_on_the_results": {"warnings": ["The joined cell has rearranged, moving an atom of As in MgGeAs₂ by 1.8 Å, and another search could end elsewhere."]}, "run_times": ["structure search with the learned potential PET-MAD and D3 (169 atoms): 328 s on 16 vCPUs (AMD EPYC).", "r²SCAN+rVV10 potentials and edges of a bulk crystal in our DFT code (8 atoms): 6 s on 16 vCPUs (AMD EPYC).", "HSE06 band edges of a bulk crystal in our DFT code (8 atoms): 21 s on 16 vCPUs (AMD EPYC).", "r²SCAN+rVV10 relaxation of a slab in our DFT code, 3 runs (81 to 169 atoms): 96 to 649 s each on 16 vCPUs (AMD EPYC).", "r²SCAN+rVV10 single point of a slab in our DFT code (169 atoms): 341 s on 60 vCPUs (Intel Xeon).", "r²SCAN+rVV10 single point of a slab in our DFT code, 2 runs (81 to 88 atoms): 199 to 200 s each on 16 vCPUs (AMD EPYC)."]}